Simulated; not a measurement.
{"series": "Adsorption of H on monoclinic HfO₂(001)", "what_changes": "how the surface is ended", "about": "These values are gathered from the members' own records, and the series may have further members that aren't given here. A pair of members is compared in the methods that have both. The methods disagree on it if two put it in opposite orders, each by more than any stated margin, and it's otherwise too close to tell if one is within that margin. Signs are counted likewise. A percentage is null where the mean size is within the margin. Agreement between methods doesn't show that they're right.", "quantities": [{"quantity": "adsorption energy, in eV", "methods_and_checks": ["Plane-wave PAW DFT, with one adsorbate in a periodic slab's cell. A learned potential proposed the poses, r²SCAN+rVV10 relaxed the best, and the other functionals took its lowest structure, which they relaxed again on metals and left as it was elsewhere, so another form may be lower in them. Each value is for the lowest structure found in which the adsorbate stays whole, counted from the clean slab and the free adsorbate, and is negative for binding. A member that reacted in every start, or in effect in its lowest structure, is missing. Reactions weren't searched for and no barrier was calculated, so a member with no remark on a lower product may be only metastable too. Members can also differ in their cell, as each one's coverage shows, and unlike surfaces in their slab's thickness and in how fully they're ended."], "members": [{"member": "bare monoclinic HfO₂(001)", "note": "0.9 per nm²; H bonded to the surface's O at 0.97 Å; counted from a metastable form of the clean slab; its class is unchecked against measurements", "r²SCAN+rVV10": -1.6, "rev-vdW-DF2": -1.57, "RPBE-D3": -1.42, "HSE06-D3": -1.6, "ωB97M-V": -1.41}, {"member": "fluorinated monoclinic HfO₂(001), with 7.6 bridging F per nm²", "note": "0.9 per nm²; H bonded to the surface's O at 0.96 Å; counted from a metastable form of the clean slab; its class is unchecked against measurements", "r²SCAN+rVV10": -0.82, "rev-vdW-DF2": -0.93, "RPBE-D3": -0.7, "HSE06-D3": -0.81, "ωB97M-V": -0.59}, {"member": "aminated monoclinic HfO₂(001), with 3.8 bridging NH₂ and 3.8 bridging OH per nm²", "note": "0.9 per nm²; H bonded to the surface's N at 1.03 Å, with 1 Hf–N bond of the slab opened; counted from a metastable form of the clean slab; on a denser k-mesh than usual; this state may have a partly filled band, so its energy may depend more than usual on the coverage; its class is unchecked against measurements; its own record has a doubt", "r²SCAN+rVV10": -0.49, "rev-vdW-DF2": -0.85, "RPBE-D3": -0.69}, {"member": "hydroxylated monoclinic HfO₂(001), with 7.6 bridging OH per nm²", "note": "0.9 per nm²; H bonded to the surface's O at 0.96 Å; its class is unchecked against measurements", "r²SCAN+rVV10": -0.52, "rev-vdW-DF2": -0.66, "RPBE-D3": -0.45, "HSE06-D3": -0.49, "ωB97M-V": -0.27}], "agreement": {"margin": 0.05, "all methods": {"on_each_member's_sign": {"agree": 4, "disagree": 0}, "on_each_pair's_order": {"agree": 4, "disagree": 0, "too_close_to_tell": 2}}, "rev-vdW-DF2 against r²SCAN+rVV10": {"on_each_member's_sign": {"agree": 4, "disagree": 0}, "on_each_pair's_order": {"agree": 5, "disagree": 0, "too_close_to_tell": 1}, "mean_difference": -0.145, "mean_absolute_difference_as_percent_of_the_mean_size": 18.7, "mean_absolute_difference_in_changes_between_members_as_percent_of_their_mean_size": 33.1}, "RPBE-D3 against r²SCAN+rVV10": {"on_each_member's_sign": {"agree": 4, "disagree": 0}, "on_each_pair's_order": {"agree": 4, "disagree": 0, "too_close_to_tell": 2}, "mean_difference": 0.0425, "mean_absolute_difference_as_percent_of_the_mean_size": 16.6, "mean_absolute_difference_in_changes_between_members_as_percent_of_their_mean_size": 32.8}, "HSE06-D3 against r²SCAN+rVV10": {"on_each_member's_sign": {"agree": 3, "disagree": 0}, "on_each_pair's_order": {"agree": 3, "disagree": 0}, "mean_difference": 0.0133, "mean_absolute_difference_as_percent_of_the_mean_size": 1.4, "mean_absolute_difference_in_changes_between_members_as_percent_of_their_mean_size": 2.8}, "ωB97M-V against r²SCAN+rVV10": {"on_each_member's_sign": {"agree": 3, "disagree": 0}, "on_each_pair's_order": {"agree": 3, "disagree": 0}, "mean_difference": 0.223, "mean_absolute_difference_as_percent_of_the_mean_size": 22.8, "mean_absolute_difference_in_changes_between_members_as_percent_of_their_mean_size": 5.6}}}]}